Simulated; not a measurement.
{"formula": "V12Pt3As", "space_group": "Pmmm", "property": "Bader charges", "method": {"name": "r²SCAN, with Bader's analysis of the density", "program": "our DFT code", "known_error": "In our tests on over 100 crystals, our DFT code's and VASP's mean charges of an element differed by 0.01 e in the median, and by about 0.3 e at most, in perchlorates, where our DFT code's match a calculation with all the electrons."}, "notes": ["Sites are numbered by element in the order of the structure's list, and are given only where an element's atoms differ by 0.05 e or more.", "A Bader charge is not an oxidation state: in a salt it's usually smaller, and in an alloy it also counts how the atoms share the space.", "Our own script averages the atoms' charges, and gives any maximum of the density on a bond between two like atoms of a non-metal or metalloid to those atoms.", "Electrons between the atoms, as in an electride, count as an atom's unless the density has a maximum there.", "The values leave out spin–orbit coupling."], "caution": "The crystal's structure or ground state is in some doubt; see the notes after the results.", "values": {"mean_charges_e": {"V": 0.7, "Pt": -2.29, "As": -1.53}, "charges_of_unlike_sites_e": {"V1": 0.78, "V2": 0.63, "V3": 0.8, "V4": 0.6, "V5": 0.7}, "mean_basin_volumes_Å3": {"V": 10.9, "Pt": 22.3, "As": 19.1}}, "structure": {"cell": {"a": 4.767, "b": 4.774, "c": 9.531}, "sites": [["V", "2i", 0.2511, 0, 0], ["V", "2j", 0.2508, 0, 0.5], ["V", "2r", 0, 0.5, 0.1219], ["V", "2r", 0, 0.5, 0.3721], ["V", "4v", 0.5, 0.249, 0.2554], ["Pt", "1f", 0.5, 0.5, 0], ["Pt", "2q", 0, 0, 0.2472], ["As", "1h", 0.5, 0.5, 0.5]], "relaxed_in": "r²SCAN", "starting_structure": "a guess, made by putting other elements into another crystal's structure, and relaxing or resizing it with learned potentials"}, "ground_state": {"method": "r²SCAN", "program": "our DFT code", "energy_above_hull_meV_per_atom": 18, "magnetic_order": "antiferromagnetic", "kind_of_order_is_decided_in_this_method": false}, "notes_on_the_results": {"notes": ["The remaining notes are on the crystal's structure and ground state.", "The magnetic order is undecided, since the lowest states are too close to rank with confidence. DFT often gives a metal weak moments that the real one lacks, so this one's may not be real.", "The moments vanish in a run with spin–orbit coupling, so the magnetic order that is given may exist only without it."]}, "run_times": {"this_property": ["Our DFT code, r²SCAN single point with Bader charges (16 atoms, 448 k-points, spin-polarised): 4.2 min on 16 vCPUs (AMD EPYC)."]}}